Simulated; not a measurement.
{"film": "amorphous In–Ga–Zn oxide (In:Ga:Zn = 2:1:2)", "defect": "one added Cl", "series": "Added Cl atoms in amorphous In–Ga–Zn oxide (In:Ga:Zn = 2:1:2), from site to site", "method": "Plane-wave PAW DFT in our DFT code, at the one k-point (¼, ¼, ¼) and at the film's own fixed lattice. r²SCAN found the structures, with the middle of a smooth cutoff at 330 eV in the searches and then at 540 eV. HSE06, DD-PBE0 and HISS are single points at those structures, at 510 eV. DD-PBE0 has 1/ε∞ = 0.265 of exact exchange, by the film's calculated ε∞, and HISS is a double range-separated hybrid. An even number of electrons was relaxed without spin, and then tested for a lower magnetic state in r²SCAN, but not in the hybrids. \"HSE06, relaxed\" is no single point, but has each structure converged again in HSE06. At each charge DFT relaxed starting structures about the site. Where a first round of those gave a form of the wanted sort, with an even number of electrons, a learned potential proposed more. The lowest form of that sort was taken, which needn't be the lowest in the cell. Where hops were searched, it then settled, step by step, into any lower minimum that it reaches with its charge kept, either over less than 0.2 eV or, if that minimum is no hop away, by a way no higher than its lowest hop. The film wasn't annealed about it. Only the ion Cl⁻ was searched, between the film's atoms or in the place of an O that it pushes out. The first starts lay within about 3.5 Å of the chosen O, and were followed wherever they relaxed to. A hop moves the defect by over 1.5 Å, or changes which anions are bonded to each other. It keeps its charge all the way, and in r²SCAN has a barrier back of at least 0.15 eV. Ways on which the charge leaves for a band weren't aimed at, and don't count. A move of under 2.5 Å counts only if the ion both loses a metal and gains one. Changing places with an O was hardly searched. A hop may only cross the void that it's in, and leaving that can take several times as much, so the lowest doesn't show how mobile it is. A hop's barrier is r²SCAN's highest saddle over the start, with no zero-point energy or correction for images. Where it has several, those within 0.1 eV of that one were tested too, and some lower ones, as where its prefactor is large. Its rate adds the waiting time over any of them that lengthens the wait by a quarter or more in some method. An untested one may still be the slowest. A rate is along that one way, and counts no time in any minimum but the start. A hop's end may fall further. A single hop may be undone, so these aren't the activation energies of diffusion. Climbing-image nudged elastic bands (NEBs) ran towards the likeliest neighbouring minima. A saddle was sought at each hump, and any that converged was relaxed down both sides, until saddles, or NEBs with no hump, joined the two ends, or a few rounds had run. The lowest hops found are given, with each sort of end in turn. Rates are from harmonic transition-state theory with quantum modes and no thermal expansion, times Skodje and Truhlar's tunnelling factor for a parabolic barrier. A prefactor is one saddle's rate divided by exp(−barrier/kT), so it includes the zero-point energy, which the barrier leaves out. Every method's rate has r²SCAN's prefactor, in which any other mode within 15 cm⁻¹ of zero counts as 15. The modes are the whole cell's, at the lower cutoff. Structures and charges are r²SCAN's. A way that was still unjoined after a few rounds of NEBs was dropped, unless those put it under every joined hop, in which case more were run. In, Ga and Zn count as bonded to O, F or N within 2.65, 2.35 and 2.5 Å, and to Cl within 0.35 more. Two anions are bonded within 2.1 Å, or 2.3 with Cl. A metal's count of O leaves out an added O₂. Its bond to O is broken or made if it passes that length by 0.15 Å on both sides.", "film's_making": "The film is modelled by 7 cubic, periodic and stoichiometric cells of 161 atoms, with no surface and no hydrogen of their own. A learned potential cooled each from a melt, at 10 K/ps from 1,900 to 700 K, at no pressure. 1 more of this film's cells was dropped for beginning to crystallise. r²SCAN relaxed the cells to zero pressure, though a cube keeps a shear stress of about 1 GPa, and aged them: it put a vacancy (neutral, and +2) or a proton at each O, or a hydride beside each metal atom, relaxed, undid that and relaxed again, and kept any form that was over 0.04 eV lower with no O–O or metal–metal bond. A wider search can still find lower ones. A sputtered or ALD film isn't made so, and its structure may differ.", "known_errors": "At 14 sites of seven such defects in two compositions, r²SCAN's search was repeated with about twice the starts and paths. Two, of F and Cl in an O's place, found lower starts and hadn't ended. Of the others' 14 lowest barriers, eight stayed within 0.05 eV, and six fell, by 3 to 23%, so a lower hop is often missed. Converged again in cells four times as large, in r²SCAN at the lower cutoff, 13 barriers moved by 0.06 eV (root mean square; 4% of their mean), and one of them by about 20%. Another, which moves 26 atoms, didn't converge there. At the same structures, 94 r²SCAN barriers, none of them O₂'s, differed in VASP by 0.05 eV (root mean square; 4% of their mean), and the oxide ion's by 9%. Against the RPA at the same structures, 131 barriers of F, Cl, N₂ and the oxide ion differed by 8% in r²SCAN, 4% in HSE06, 5% in DD-PBE0 and 14% in HISS (root mean squares, over their mean of 1.3 eV). These defects' prefactors weren't tested, and nor was the harmonic approximation.", "lab_check": "We know of no measured barrier or rate that is surely this defect's, so these values are unchecked.", "cell": {"atoms": "In28 Ga14 Zn28 O91", "side_Å": 12.62, "film's_density_g/cm³": 6.03}, "site": "cell 3, site 116, an O that was chosen at random, apart from its cell's others", "charges": [{"charge": "−1", "start": {"it_is": "a chloride ion", "its_anions": [{"atom": "Cl", "its_metals_(and_how_many_O_each_has)": "Zn at 2.36 Å (4 O), Zn at 2.46 Å (3 O), In at 2.64 Å (5 O)", "Bader_charge_e": -0.66}]}, "search": "42 relaxations at neighbouring places, 41 NEBs and 30 saddles, some of which may be the same", "hops": [{"hop": "Cl moves to another place", "its_move_Å": 3.3, "its_metals": {"kept": "Zn", "lost": "InZn", "gained": "In"}, "saddles_on_the_way": 2, "film's_change": {"furthest_move": "Cl by 3.30 Å", "move_over_0.5_Å": "1 Cl, 4 O and 4 Zn", "bonds_broken": "2 In–O and 4 Zn–O", "bonds_made": "1 In–O and 3 Zn–O"}, "saddle": {"its_unstable_mode_moves_most": "Cl", "its_anions": [{"atom": "Cl", "its_metals_(and_how_many_O_each_has)": "Zn at 2.30 Å (3 O), Zn at 2.74 Å (4 O)", "Bader_charge_e": -0.68}], "atoms_within_3.5_Å_of_the_moving_Cl_xyz": "Cl 0.00 0.00 0.00; Zn 1.69 1.43 -0.63; O 0.51 2.63 0.45; Zn -0.28 1.75 2.09; O -1.51 -2.19 0.72; O 1.72 -2.24 -0.96; Ga -2.73 -1.37 -0.38; In 0.05 -3.16 -0.29; O -2.15 0.86 2.21; O -2.27 -0.95 -2.06; Zn -2.05 -1.14 2.31; O 3.42 0.56 -0.33", "imaginary_wavenumber_cm⁻¹": 69}, "end": {"it_is": "a chloride ion", "its_anions": [{"atom": "Cl", "its_metals_(and_how_many_O_each_has)": "Zn at 2.34 Å (3 O), In at 2.66 Å (5 O)", "Bader_charge_e": -0.67}]}, "end_over_the_start_eV": {"r²SCAN": 0.5, "HSE06": 0.44, "DD-PBE0": 0.42, "HISS": 0.27, "HSE06, relaxed": 0.45}, "barrier_eV": {"r²SCAN": 0.78, "HSE06": 0.84, "DD-PBE0": 0.83, "HISS": 0.87, "HSE06, relaxed": 0.85}, "barrier's_range_across_methods": {"eV": 0.1, "percent_of_their_mean": 12}, "zero-point_change_eV": -0.01, "rates": {"100 °C": {"prefactor_THz": 12.0, "log10_of_the_rate_per_second": {"r²SCAN": 2.6, "HSE06": 1.8, "DD-PBE0": 1.8, "HISS": 1.3, "HSE06, relaxed": 1.6}, "range_in_decades": 1.3}, "250 °C": {"prefactor_THz": 13.0, "log10_of_the_rate_per_second": {"r²SCAN": 5.6, "HSE06": 5.1, "DD-PBE0": 5.1, "HISS": 4.7, "HSE06, relaxed": 4.9}, "range_in_decades": 0.9}, "400 °C": {"prefactor_THz": 13.0, "log10_of_the_rate_per_second": {"r²SCAN": 7.3, "HSE06": 6.8, "DD-PBE0": 6.9, "HISS": 6.6, "HSE06, relaxed": 6.7}, "range_in_decades": 0.7}}}, {"hop": "Cl moves to another place", "its_move_Å": 4.05, "its_metals": {"kept": "Zn", "lost": "InZn", "gained": "In2Zn"}, "saddles_on_the_way": 4, "film's_change": {"furthest_move": "Cl by 4.05 Å", "move_over_0.5_Å": "1 Cl, 5 O, 4 Zn and 1 In", "bonds_broken": "3 In–O and 3 Zn–O", "bonds_made": "3 In–O and 1 Zn–O"}, "saddle": {"its_unstable_mode_moves_most": "Cl", "its_anions": [{"atom": "Cl", "its_metals_(and_how_many_O_each_has)": "Zn at 2.36 Å (4 O), Zn at 2.46 Å (3 O), In at 2.92 Å (6 O)", "Bader_charge_e": -0.67}], "atoms_within_3.5_Å_of_the_moving_Cl_xyz": "Cl 0.00 0.00 0.00; Zn -0.99 -1.57 1.46; Zn 2.18 -0.79 -0.84; O 1.07 0.79 -2.44; O -2.30 -0.07 1.63; O 2.50 -1.01 1.10; In 0.71 2.55 -1.23; O 1.65 2.36 0.73; O -1.35 -1.48 -2.35; O -0.37 -3.10 0.31; O -1.08 2.99 0.13; In -2.78 1.63 0.35; In -1.09 0.51 -3.05; Zn 0.00 2.79 1.77; Zn 3.03 0.85 1.12; O -2.73 1.19 -1.70", "imaginary_wavenumber_cm⁻¹": 64}, "end": {"it_is": "a chloride ion", "its_anions": [{"atom": "Cl", "its_metals_(and_how_many_O_each_has)": "Zn at 2.52 Å (4 O), Zn at 2.52 Å (4 O), In at 2.72 Å (6 O), In at 2.89 Å (6 O)", "Bader_charge_e": -0.67}]}, "end_over_the_start_eV": {"r²SCAN": 1.08, "HSE06": 1.1, "DD-PBE0": 1.1, "HISS": 1.09, "HSE06, relaxed": 1.11}, "barrier_eV": {"r²SCAN": 1.49, "HSE06": 1.63, "DD-PBE0": 1.64, "HISS": 1.77, "HSE06, relaxed": 1.64}, "barrier's_range_across_methods": {"eV": 0.28, "percent_of_their_mean": 17}, "zero-point_change_eV": -0.04, "other_saddles_that_slow_it": [{"over_r²SCAN's_highest_eV": {"r²SCAN": -0.03, "HSE06": -0.03, "DD-PBE0": -0.02, "HISS": -0.02}, "imaginary_wavenumber_cm⁻¹": 86, "zero-point_change_eV": -0.04, "prefactor_THz": {"100 °C": 160.0, "250 °C": 150.0, "400 °C": 140.0}}], "rates": {"100 °C": {"prefactor_THz": 150.0, "log10_of_the_rate_per_second": {"r²SCAN": -6.1, "HSE06": -8.0, "DD-PBE0": -8.1, "HISS": -9.9, "HSE06, relaxed": -8.1}, "range_in_decades": 3.8}, "250 °C": {"prefactor_THz": 140.0, "log10_of_the_rate_per_second": {"r²SCAN": -0.4, "HSE06": -1.7, "DD-PBE0": -1.8, "HISS": -3.1, "HSE06, relaxed": -1.8}, "range_in_decades": 2.7}, "400 °C": {"prefactor_THz": 140.0, "log10_of_the_rate_per_second": {"r²SCAN": 2.8, "HSE06": 1.7, "DD-PBE0": 1.6, "HISS": 0.7, "HSE06, relaxed": 1.7}, "range_in_decades": 2.1}}, "notes": ["Its rates count the other saddle given too, while the barrier and the prefactor beside them are those of r²SCAN's highest alone. A height over it is from single points at both saddles, as the search left them, with spin tested only at a narrow gap. Relaxed HSE06 takes HSE06's."]}], "barriers_of_the_other_hops_that_were_found,_in_r²SCAN_at_the_lower_cutoff_eV": [1.53, 2.61], "notes": ["While its hops were searched, it settled 0.20 eV under the first search's lowest form, in r²SCAN, and they start from there."]}], "note_on_the_runs": "A run of rough relaxations has up to four, with the time of all and the steps of the longest.", "run_times": ["rough r²SCAN relaxations of a search, in our DFT code, 12 runs (162 atoms): 185 to 1,547 s each on 4 vCPUs (AMD EPYC, Intel Xeon).", "rough r²SCAN bands, with their saddles and descents, in our DFT code, 41 runs (162 atoms): 179 to 8,732 s each on 4 vCPUs (AMD EPYC, Intel Xeon).", "r²SCAN saddle search and single point, in our DFT code, 2 runs (162 atoms): 507 to 731 s each on 8 vCPUs (Intel Xeon).", "single points in HSE06, DD-PBE0, HISS, with the search for lower states, in our DFT code, 4 runs (162 atoms): 38 to 44 s each on one H100.", "HSE06 saddle search and single point, in our DFT code, 2 runs (162 atoms): 28 to 30 s each on one H100.", "r²SCAN relaxation and single point, in our DFT code, 2 runs (162 atoms): 190 to 491 s each on 8 vCPUs (AMD EPYC, Intel Xeon).", "HSE06 relaxation and single point, in our DFT code, 2 runs (162 atoms): 25 to 30 s each on one H100.", "the whole cell's rough r²SCAN force constants, by finite differences, in our DFT code, 4 runs (162 atoms): 174 to 183 s each on one H100.", "single points in r²SCAN, HSE06, DD-PBE0, HISS, with the search for lower states, in our DFT code, 2 runs (162 atoms): 44 s each on one H100."]}